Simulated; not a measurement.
{"material": "P4/nmm WO₃(001) on Fd-3m Si(100)", "family": "junctions of semiconductors and insulators", "design": {"substrate": "Si", "film": "WO3", "fit": 1}, "method": "One abrupt interface between two stoichiometric slabs in vacuum, at 0 K, with the film strained to the substrate. Indices are on the axes of each space group's standard setting. Each crystal was relaxed beforehand in r²SCAN+rVV10 in VASP. The learned potential PET-MAD ranked its faces and endings, and with D3 chose the arrangement, and but for magnetic metals and some other magnets set the film's thinning and inner displacements and each slab's far face, which DFT holds as they are. r²SCAN+rVV10 in our DFT code (PAW, 480 eV, dipole correction) relaxed up to 6 Å on each side of the interface, and the same atoms of each slab alone, for up to three pairs of endings. The values are those of the pair with the highest work of separation less the cost of its two cuts, which is the potential's less what the bare slabs gain in DFT. Band edges are those of the unstrained bulk crystals in HSE06, plus any spin–orbit shift from r²SCAN in VASP, lined up by the atoms' potentials in each slab's middle, and followed to the interface along any field there.", "check_against_measurements": {"summary": "The valence offsets were compared with published measurements on 103 pairs, whatever face was measured, and the conduction offsets on 40, many of them derived from measured gaps. They were 0.91 and 0.93 eV off (root mean square). Half of the valence offsets were within 0.38 eV, but 19 missed by over 1 eV, and the worst by 3.9 eV. Sorted afterwards, those with a face that is said to be made neutral by a partly filled plane, or with a warning of a field, did no better than predicting no change, and those with a gap of over 6 eV were about 1.2 eV off. The work and the dipole are unchecked. About a fifth of the library was added after this comparison: most of its magnets, ordered alloys and semimetals, every crystal of over 24 atoms, and those with Pr, Nd or a noble gas.", "properties": {"valence offset": {"bar": "missed, with a mean error in a change of 0.92 eV, against a bar of 0.35 and 1.76 for predicting no change", "least_change_taken_as_resolved": "0.95 eV"}, "conduction offset": {"bar": "missed, with a mean error in a change of 0.70 eV, against a bar of 0.35 and 1.42 for predicting no change", "least_change_taken_as_resolved": "0.95 eV"}}}, "known_limit": "Our DFT code often warns that a k-mesh, which is shifted off Γ, lacks the crystal's symmetry. For 107 bulk crystals with that warning, the HSE06 gaps were within 0.1 eV of VASP's. Its effect on the slabs is untested.", "warnings": ["Nothing tests how far the two crystals would react in time, or whether this interface could be grown. Other faces, endings or oxygen contents can give very different values."], "caution": "Some of these results are doubtful; see the notes after them.", "substrate": {"formula": "Si", "space_group": "Fd-3m", "lattice_lengths_A": [5.431, 5.431, 5.431], "face": "(100)", "cells_in_the_ending": 1, "outer_planes_before_relaxing": "Si, Si at 1.4 Å, Si at 2.7 Å", "hse06_gap_eV": 1.12, "r2scan_rvv10_gap_without_spin_orbit_coupling_eV": 0.72, "spin_orbit_coupling_included": false, "bare_ionisation_energy_eV": 5.26, "bare_electron_affinity_eV": 4.14}, "film": {"formula": "WO3", "space_group": "P4/nmm", "lattice_lengths_A": [5.302, 5.302, 3.92], "face": "(001)", "cells_in_the_ending": 1, "outer_planes_before_relaxing": "O, WO₄ at 2.0 Å, W at 2.3 Å (the cut goes through a plane of O₂, and leaves it partly filled, with O)", "on_the_relaxed_bare_face": "each element's outermost atom lies at a depth of 0.0 Å for O and 1.7 Å for W", "note": "The lattice lengths are the unstrained crystal's, and the bare levels the strained film's.", "hse06_gap_eV": 1.66, "r2scan_rvv10_gap_without_spin_orbit_coupling_eV": 0.94, "spin_orbit_coupling_included": true, "bare_ionisation_energy_eV": 8.25, "bare_electron_affinity_eV": 6.58}, "fit": "1 cell of WO₃(001) on 2 of Si(100), with [010] along [001], in 29.5 Å² and 86 atoms; the film is strained by +2.4% and +2.4% in the plane and −4.4% along its normal", "values": {"valence_offset_eV": -1.74, "conduction_offset_eV": -1.19, "work_of_separation_J_per_m2": 2.52, "shortest_distance_across_A": 1.68, "interface_dipole_eV": 1.25, "alignment": "a broken gap (type III), with the lower conduction edge in WO₃ and the higher valence edge in Si"}, "standard_errors": {"valence_offset_eV": 0.2, "conduction_offset_eV": 0.2, "interface_dipole_eV": 0.2}, "definitions": {"valence_offset_eV": "The film's valence edge less the substrate's.", "conduction_offset_eV": "The film's conduction edge less the substrate's.", "work_of_separation_J_per_m2": "The energy to part the interface into two relaxed slabs, with the film still strained.", "shortest_distance_across_A": "The shortest distance between an atom of the substrate and one of the film.", "interface_dipole_eV": "How far joining raises the film's levels against the substrate's, from where a common vacuum level puts them.", "standard_errors": "Rough allowances for tied endings, a field in a slab, charge in r²SCAN's bands or a semimetal's gap on the k-mesh. They aren't statistical, and leave out the method's own error."}, "search": ["the learned potential PET-MAD, with D3's dispersion, relaxed 32 placings, and has a work of separation of 2.82 J/m² for this one", "Si ends, before relaxing and in one cell of its face, in Si, Si at 1.4 Å, Si at 2.7 Å", "WO₃ ends, before relaxing and in one cell of its face, in O, WO₄ at 2.0 Å, W at 2.3 Å (the cut goes through a plane of O₂, and leaves it partly filled, with O)", "the far face of Si, away from the interface, is capped with hydrogen, which the count of atoms includes"], "other_endings": [], "bonding": "shortest distance across 1.68 Å (O–Si, the film's atom first); contacts within 1.17 times their covalent radii and 0.7 Å of both atoms' shortest: O–Si 10.2 per nm² at 1.68–1.79 Å", "structure": {"cell_A": [[3.84, 3.84, 0.0], [-3.84, 3.84, 0.0], [0.0, 0.0, 60.48]], "symbols": "Si Si Si Si Si Si Si Si Si Si Si Si Si Si Si Si Si H H Si Si Si Si Si Si Si Si Si Si Si Si Si Si Si Si Si H H O W O O O O W O O W O O O O W O O W O O O O W O O W O O O O W O O W O O O O W O O W O O O O W O", "substrate_atoms": 38, "positions_from_the_learned_potential_A": [[1.92, 2.22, 8.57], [-0.0, 1.9, 9.86], [0.0, 7.66, 11.21], [-1.92, 3.84, 12.57], [-1.92, 5.76, 13.92], [0.0, 1.92, 15.28], [0.0, 0.0, 16.64], [-1.92, 3.84, 18.0], [-1.92, 5.76, 19.35], [0.0, 1.92, 20.71], [-3.84, 3.84, 22.07], [-1.92, 3.84, 23.43], [-1.92, 5.76, 24.79], [0.0, 1.92, 26.13], [-0.0, 0.02, 27.5], [-1.92, 3.85, 28.85], [-1.78, 5.73, 30.23], [1.91, 3.69, 8.34], [-1.92, 5.5, 7.19], [-1.92, 2.22, 8.57], [-0.0, 5.74, 9.86], [0.0, 3.82, 11.21], [1.92, 3.84, 12.57], [1.92, 5.76, 13.92], [0.0, 5.76, 15.28], [0.0, 3.84, 16.64], [1.92, 3.84, 18.0], [-1.92, 1.92, 19.35], [0.0, 5.76, 20.71], [0.0, 3.84, 22.07], [1.92, 3.84, 23.43], [1.92, 5.76, 24.79], [-0.0, 5.76, 26.15], [0.0, 3.82, 27.5], [1.92, 3.8, 28.86], [1.61, 5.74, 30.14], [-1.93, 3.69, 8.34], [1.92, 5.5, 7.19], [0.67, 1.96, 53.29], [0.51, 1.77, 51.61], [-1.37, 1.88, 51.58], [-3.24, 3.74, 51.59], [-1.25, 5.71, 51.51], [0.62, 3.85, 51.49], [0.54, 5.64, 51.32], [0.6, 1.86, 49.46], [0.64, 5.77, 49.55], [0.4, 1.72, 47.54], [-1.36, 1.84, 47.61], [-3.29, 3.76, 47.6], [-1.36, 5.66, 47.59], [0.56, 3.76, 47.6], [0.39, 5.56, 47.74], [0.59, 1.84, 45.71], [0.62, 5.7, 45.75], [0.4, 1.72, 43.79], [-1.36, 1.84, 43.86], [-3.29, 3.76, 43.85], [-1.36, 5.66, 43.84], [0.56, 3.76, 43.85], [0.39, 5.56, 43.99], [0.59, 1.84, 41.96], [0.62, 5.7, 42.0], [0.4, 1.72, 40.05], [-1.36, 1.84, 40.12], [-3.29, 3.76, 40.1], [-1.36, 5.66, 40.09], [0.56, 3.76, 40.1], [0.39, 5.56, 40.24], [0.59, 1.84, 38.21], [0.62, 5.7, 38.25], [0.4, 1.72, 36.3], [-1.36, 1.84, 36.37], [-3.29, 3.76, 36.35], [-1.36, 5.66, 36.34], [0.56, 3.76, 36.35], [0.43, 5.56, 36.51], [0.34, 1.86, 34.38], [0.85, 5.74, 34.45], [0.6, 2.05, 32.53], [-1.57, 1.92, 31.7], [-3.31, 3.91, 32.47], [-1.38, 5.93, 32.94], [0.4, 3.87, 32.45], [0.43, 5.91, 32.76], [-0.04, 5.78, 30.64]], "relaxed_positions_A": [[1.92, 2.22, 8.57], [-0.0, 1.9, 9.86], [0.0, 7.66, 11.21], [-1.92, 3.84, 12.57], [-1.92, 5.76, 13.92], [0.0, 1.92, 15.28], [0.0, 0.0, 16.64], [-1.92, 3.84, 18.0], [-1.92, 5.76, 19.35], [0.0, 1.92, 20.71], [-3.84, 3.84, 22.07], [-1.92, 3.84, 23.43], [-1.92, 5.76, 24.79], [0.0, 1.92, 26.13], [0.0, 0.02, 27.51], [-1.91, 3.85, 28.87], [-1.8, 5.75, 30.23], [1.91, 3.69, 8.34], [-1.92, 5.5, 7.19], [-1.92, 2.22, 8.57], [-0.0, 5.74, 9.86], [0.0, 3.82, 11.21], [1.92, 3.84, 12.57], [1.92, 5.76, 13.92], [0.0, 5.76, 15.28], [0.0, 3.84, 16.64], [1.92, 3.84, 18.0], [-1.92, 1.92, 19.35], [0.0, 5.76, 20.71], [0.0, 3.84, 22.07], [1.92, 3.84, 23.43], [1.92, 5.76, 24.79], [-0.0, 5.76, 26.16], [-0.0, 3.81, 27.5], [1.92, 3.8, 28.86], [1.6, 5.74, 30.15], [-1.93, 3.69, 8.34], [1.92, 5.5, 7.19], [0.67, 1.93, 53.26], [0.51, 1.75, 51.58], [-1.37, 1.86, 51.56], [-3.24, 3.71, 51.57], [-1.25, 5.68, 51.48], [0.62, 3.83, 51.47], [0.54, 5.62, 51.3], [0.6, 1.84, 49.43], [0.64, 5.75, 49.53], [0.39, 1.69, 47.51], [-1.37, 1.81, 47.59], [-3.3, 3.73, 47.57], [-1.36, 5.63, 47.56], [0.56, 3.73, 47.57], [0.39, 5.53, 47.71], [0.59, 1.81, 45.68], [0.62, 5.68, 45.72], [0.39, 1.69, 43.77], [-1.37, 1.81, 43.84], [-3.3, 3.73, 43.82], [-1.36, 5.63, 43.81], [0.56, 3.73, 43.82], [0.39, 5.53, 43.96], [0.59, 1.81, 41.94], [0.62, 5.68, 41.97], [0.39, 1.69, 40.02], [-1.37, 1.81, 40.09], [-3.3, 3.73, 40.07], [-1.36, 5.63, 40.06], [0.56, 3.73, 40.08], [0.39, 5.53, 40.21], [0.59, 1.81, 38.19], [0.62, 5.68, 38.22], [0.39, 1.69, 36.27], [-1.37, 1.81, 36.34], [-3.3, 3.73, 36.32], [-1.36, 5.63, 36.32], [0.56, 3.73, 36.33], [0.43, 5.53, 36.46], [0.33, 1.83, 34.36], [0.83, 5.72, 34.45], [0.58, 2.09, 32.51], [-1.58, 1.92, 31.7], [-3.29, 3.91, 32.49], [-1.41, 5.98, 32.94], [0.35, 3.89, 32.44], [0.41, 5.94, 32.75], [-0.06, 5.78, 30.64]], "largest_force_eV_per_A": 0.068}, "notes_on_the_results": {"warnings": ["Alone, the slab of WO₃ carries a field, by which its bare levels were moved 1.06 eV.", "Alone, the slab of WO₃ has states deep in its gap, as a face that isn't fully reconstructed does. Its bare levels, the dipole and the work may therefore be far from a real surface's, and so may the line-up where the crystals hardly bond.", "In r²SCAN's narrower gaps the two crystals' bands overlap, so charge that passes between them may make the offsets too small."]}, "run_times": ["structure search with the learned potential PET-MAD and D3 (86 atoms): 185 s on 16 vCPUs (AMD EPYC).", "r²SCAN+rVV10 potentials and edges of a bulk crystal in our DFT code, 2 runs (2 to 8 atoms): 5 to 8 s each on 16 vCPUs (Intel Xeon).", "HSE06 band edges of a bulk crystal in our DFT code, 2 runs (2 to 8 atoms): 5 to 6 s each on 16 vCPUs (AMD EPYC, Intel Xeon).", "r²SCAN+rVV10 relaxation of a slab in our DFT code, 3 runs (38 to 86 atoms): 61 to 393 s each on 16 vCPUs (AMD EPYC).", "r²SCAN+rVV10 single point of a slab in our DFT code, 3 runs (38 to 86 atoms): 13 to 44 s each on 16 vCPUs (AMD EPYC)."]}